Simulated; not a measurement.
{"formula": "Hf2(AsO4)2(SO4)", "space_group": "Cc", "property": "orbital make-up of the electronic states", "method": {"name": "r²SCAN, with Löwdin's projections of the states", "program": "our DFT code", "known_error": "In our tests on 61 crystals, our DFT code and VASP agreed within 0.05 eV on a centre and 1 point on a share nine times in ten, but another choice of orbitals often changes a share by 10 to 60% of itself, and typically moves a centre by 0.1 eV, or by 0.3 for an early metal's d and 0.7 for a metal's p."}, "notes": ["Our DFT code projects the states on free atoms' orbitals, made orthogonal by Löwdin's method, and our own script averages over energy, so counts and shares are approximate.", "A shell's centre is the mean energy of the middle 80% of its filled states, over all its element's atoms, and its marks are the means around their 10% and 90% points. Its count includes its share of the bonds, so a formally empty shell has one too.", "What a shell has below the lowest energy that is counted, as in the 2s bands of N, O and F, is left out, so its count can be short.", "Energies are from the valence-band top, and states are counted down to −12 eV, or −17 for As 4s. A shell may have gaps between its marks, so its centre is a mean and needn't be a level. Weight in a distant band can pull a mark far out, and the centre too.", "The shares of the highest filled and the lowest empty state are means over any states that are degenerate with them. Those within 0.3 eV can differ, since a flatter band nearby can outweigh that state.", "The rest of the states lies in shells that aren't named, such as most elements' outer s, or in no orbital, as between the atoms. At the lowest empty state it is so large that the named shells are a poor description. Most metals' empty p shells aren't projected on, so their neighbours' counts and shares take in part of that weight.", "These states are calculated without spin–orbit coupling, which would split Hf 5d.", "The remaining notes are on the crystal's structure and ground state.", "The gap in r²SCAN is typically 20 to 30% too narrow, by our tests."], "values": {"filled_shells": {"Hf 5d": {"electrons_per_atom": 1.7, "centre_eV": -3.51, "lower_mark_eV": -7.8, "upper_mark_eV": -1.3}, "As 4s": {"electrons_per_atom": 0.5, "centre_eV": -8.26, "lower_mark_eV": -8.9, "upper_mark_eV": -7.6}, "As 4p": {"electrons_per_atom": 1.1, "centre_eV": -4.54, "lower_mark_eV": -5.5, "upper_mark_eV": -2.2}, "S 3p": {"electrons_per_atom": 1.2, "centre_eV": -6.56, "lower_mark_eV": -7.3, "upper_mark_eV": -3.3}, "O 2p": {"electrons_per_atom": 4.9, "centre_eV": -2.38, "lower_mark_eV": -6.4, "upper_mark_eV": -0.4}}, "shares_within_0.3_eV_of_the_valence_band_top_percent": {"O 2p": 98, "Hf 5d": 1, "the rest": 1}, "shares_within_0.3_eV_of_the_conduction_band_bottom_percent": {"Hf 5d": 45, "As 4s": 18, "O 2p": 15, "As 4p": 3, "S 3p": 2, "the rest": 18}, "shares_of_the_highest_filled_state_percent": {"O 2p": 99, "the rest": 1}, "shares_of_the_lowest_empty_state_percent": {"As 4s": 23, "O 2p": 13, "Hf 5d": 5, "the rest": 58}}, "structure": {"cell": {"a": 15.705, "b": 9.029, "c": 9.437, "beta": 124.31}, "sites": [["Hf", "4a", 0, 0.2501, 0], ["Hf", "4a", 0.2172, 0.2498, 0.6451], ["As", "4a", 0.1126, 0.037, 0.8248], ["As", "4a", 0.4696, 0.1077, 0.8232], ["S", "4a", 0.248, 0.3883, 0.3173], ["O", "4a", 0.039, 0.0668, 0.1501], ["O", "4a", 0.0359, 0.1429, 0.8518], ["O", "4a", 0.0721, 0.3274, 0.5059], ["O", "4a", 0.1608, 0.3192, 0.1597], ["O", "4a", 0.1929, 0.1435, 0.8051], ["O", "4a", 0.1862, 0.072, 0.4962], ["O", "4a", 0.2365, 0.3737, 0.4604], ["O", "4a", 0.2557, 0.4541, 0.7874], ["O", "4a", 0.3435, 0.3135, 0.3593], ["O", "4a", 0.369, 0.2072, 0.7838], ["O", "4a", 0.4558, 0.0724, 0.3436], ["O", "4a", 0.4836, 0.1273, 0.6616]], "relaxed_in": "r²SCAN", "starting_structure": "a guess, made by putting other elements into another crystal's structure, and relaxing or resizing it with learned potentials"}, "ground_state": {"method": "r²SCAN", "program": "our DFT code", "energy_above_hull_meV_per_atom": 0, "magnetic_order": "none"}, "run_times": {"this_property": ["Our DFT code, r²SCAN single point with density of states (34 atoms, 4×4×4 k-mesh, 8×8×8 k-mesh for the density of states): 6.9 min on 16 vCPUs (Intel Xeon)."]}}